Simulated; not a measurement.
{"series": "Core-level shifts of the host's atoms around a guest on a site of O next to an interstitial O in α-quartz SiO₂", "what_changes": "the guest and the charge, and with them at times the shape or the kind of site", "about": "These values are gathered from the members' own records, and the series may have further members that aren't given here. A pair of members is compared in the methods that have both. The methods disagree on it if two put it in opposite orders, each by more than any stated margin, and it's otherwise too close to tell if one is within that margin. Signs are counted likewise. A percentage is null where the mean size is within the margin. Agreement between methods doesn't show that they're right.", "quantities": [{"quantity": "the O 1s shift of any O that is bonded to H, or else of the defect's own O, or else of the one whose bonds it changes most, or if our count of bonds finds none, of the one within 5.5 Å that has the largest initial-state shift, against its own site in the perfect crystal (or, if it's on none, the mean of the sites), in eV", "methods_and_checks": ["Each is a ΔSCF shift in VASP, with a whole core hole, on r²SCAN's structure in a cell of 144 sites, and is positive for a higher binding energy. A small v is a vacancy. This method missed its lab check: r²SCAN's shifts of hosts' atoms were a mean 56% off those measured for the same bonds at surfaces, at interfaces and in films, mostly too large at charged defects and too small at neutral ones, and its shifts of guests were 89% off. That of Si–H in silicon had the wrong sign, and no metal's line was checked."], "members": [{"member": "S_O–O_i(-2)", "note": "The O is part of the defect itself, on no site of O's own or sharing one, and has 2 Si at 1.59 to 1.74 Å.", "r²SCAN": -3.31, "HSE06": -3.31, "PBEsol": -3.21}, {"member": "S_O–O_i(0)", "note": "The O is on or near a site of its own, 1.7 Å from the nearest part of the defect, and has 1 Si at 1.63 Å and 1 S at 1.69 Å.", "r²SCAN": -0.06, "HSE06": -0.06, "PBEsol": -0.07}], "agreement": {"margin": 0.1, "all methods": {"on_each_member's_sign": {"agree": 1, "disagree": 0, "too_close_to_tell": 1}, "on_each_pair's_order": {"agree": 1, "disagree": 0}}, "HSE06 against r²SCAN": {"on_each_member's_sign": {"agree": 1, "disagree": 0, "too_close_to_tell": 1}, "on_each_pair's_order": {"agree": 1, "disagree": 0}, "mean_difference": 0.0, "mean_absolute_difference_as_percent_of_the_mean_size": 0.0, "mean_absolute_difference_in_changes_between_members_as_percent_of_their_mean_size": 0.0}, "PBEsol against r²SCAN": {"on_each_member's_sign": {"agree": 1, "disagree": 0, "too_close_to_tell": 1}, "on_each_pair's_order": {"agree": 1, "disagree": 0}, "mean_difference": 0.045, "mean_absolute_difference_as_percent_of_the_mean_size": 3.3, "mean_absolute_difference_in_changes_between_members_as_percent_of_their_mean_size": 3.4}}}, {"quantity": "the Si 2p shift of the defect's own Si, or else of the one whose bonds it changes most, or if our count of bonds finds none, of the one within 5.5 Å that has the largest initial-state shift, against its own site in the perfect crystal (or, if it's on none, the mean of the sites), in eV", "methods_and_checks": ["Each is a ΔSCF shift in VASP, with a whole core hole, on r²SCAN's structure in a cell of 144 sites, and is positive for a higher binding energy. A small v is a vacancy. This method missed its lab check: r²SCAN's shifts of hosts' atoms were a mean 56% off those measured for the same bonds at surfaces, at interfaces and in films, mostly too large at charged defects and too small at neutral ones, and its shifts of guests were 89% off. That of Si–H in silicon had the wrong sign, and no metal's line was checked. In our tests on a few gas molecules, the frozen core of this PAW file for Si made Si 2p shifts about 10% larger than all-electron ΔSCF's in PySCF with bonds to F or Cl, and about 20% with bonds to O."], "members": [{"member": "S_O–O_i(-2)", "note": "The Si is on or near a site of its own, 2.0 Å from the nearest part of the defect, and has 3 O at 1.65 to 1.67 Å and 1 S at 1.97 Å.", "r²SCAN": -3.04, "HSE06": -3.03, "PBEsol": -2.95}, {"member": "S_O–O_i(0)", "note": "The Si is on or near a site of its own, 2.1 Å from the nearest part of the defect, and has 3 O at 1.61 Å and 1 S at 2.07 Å.", "r²SCAN": -0.58, "HSE06": -0.54, "PBEsol": -0.55}], "agreement": {"margin": 0.1, "all methods": {"on_each_member's_sign": {"agree": 2, "disagree": 0}, "on_each_pair's_order": {"agree": 1, "disagree": 0}}, "HSE06 against r²SCAN": {"on_each_member's_sign": {"agree": 2, "disagree": 0}, "on_each_pair's_order": {"agree": 1, "disagree": 0}, "mean_difference": 0.025, "mean_absolute_difference_as_percent_of_the_mean_size": 1.4, "mean_absolute_difference_in_changes_between_members_as_percent_of_their_mean_size": 1.2}, "PBEsol against r²SCAN": {"on_each_member's_sign": {"agree": 2, "disagree": 0}, "on_each_pair's_order": {"agree": 1, "disagree": 0}, "mean_difference": 0.06, "mean_absolute_difference_as_percent_of_the_mean_size": 3.3, "mean_absolute_difference_in_changes_between_members_as_percent_of_their_mean_size": 2.4}}}]}